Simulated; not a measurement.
{"formula": "Ba3SiO", "space_group": "Imma", "property": "infrared spectrum", "method": {"name": "r²SCAN+rVV10, from the harmonic vibrations at Γ and the Born charges, with the response to a field in r²SCAN", "program": "dft", "known_error": "In our tests of r²SCAN on 200 measured infrared and Raman lines of 41 crystals, half of the frequencies were within 1.6% and nine in ten within 7%, soft ones worst, but no intensity was compared with a measurement."}, "notes": ["By symmetry, the optical modes are 3Ag + 2B1g + 3B2g + 4B3g, seen in Raman spectra alone; 5B1u + 4B2u + 4B3u, seen in infrared spectra alone; and 2Au, seen in neither.", "Only a few kinds of bond are examined in naming a mode's motion, so it may also stretch others.", "The lines are at their harmonic, transverse frequencies. Stability away from Γ wasn't calculated. Intensities are areas, averaged over directions and for a mole of the formula as it's written. A relative one has the largest as 100, and is null where symmetry forbids the line. Brackets give the direction of the field that is absorbed. Only the main shares of the kinetic energy are given."], "caution": "Some of these results are doubtful; see the notes after them.", "values": {"infrared_active_lines": 13, "strongest_line_cm-1": null}, "structure": {"cell": {"a": 7.521, "b": 10.699, "c": 7.541}, "sites": [["Ba", "4e", 0, 0.25, 0.0781], ["Ba", "8g", 0.25, 0.5404, 0.25], ["Si", "4e", 0, 0.25, 0.5104], ["O", "4a", 0, 0, 0]], "relaxed_in": "r²SCAN+rVV10", "starting_structure": "a guess, made by putting other elements into another crystal's structure, and relaxing or resizing it with learned potentials"}, "ground_state": {"method": "r²SCAN+rVV10", "program": "dft", "energy_above_hull_meV_per_atom": 0, "magnetic_order": "none"}, "notes_on_the_results": {"notes": ["In r²SCAN+rVV10 the least direct gap is only 0.17 eV, under our limit of 0.3 eV, below which the response to a field may not be converged. So the spectrum's numbers are only as calculated, and none but the number of lines counts as a value.", "The second strongest line, at 136 cm⁻¹, is 85% as strong as the strongest, so a small error could make them change places.", "The Born charges, as means over directions and each element's atoms, are 2.58 for Ba, −4.76 for Si and −2.97 for O.", "The lowest frequency is too near zero to tell whether the crystal would distort, since for such a vibration a real one under 20 cm⁻¹ can't be told from an imaginary one.", "The remaining notes are on the crystal's structure and ground state.", "In r²SCAN+rVV10, a gap as narrow as this crystal's is often half the real one, or less."]}, "run_times": {"this_property": ["r²SCAN+rVV10 finite-difference Γ-point phonons with their ground state (10 atoms, 5×5×5 k-mesh): 85 s on 16 vCPUs (AMD EPYC).", "r²SCAN DFPT permittivity and Born charges with their ground state (10 atoms, 5×5×5 k-mesh, 9×9×9 k-mesh for the density and further k-points of its own for the field's response): 71 s on 16 vCPUs (AMD EPYC).", "Together these used 42 vCPU-minutes."]}}